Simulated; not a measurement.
{"material": "amorphous Ga₁₂Ge₇Te₈₁", "family": "chalcogenide glasses", "design": {"Ge": 7, "As": 0, "Sb": 0, "Si": 0, "Ga": 12, "chalcogens": {"Te": 100}}, "nominal_atomic_percent": {"Ga": 12, "Ge": 7, "Te": 81.0}, "method": "One small cell of this glass, which a learned potential quenched from the melt. r²SCAN-D3 in the DFT code relaxed the atoms without spin, in a cell whose volume the potential had set, and HSE06 was run on the result. A gap lies between a cell's highest filled and lowest empty levels at Γ. The gap without tail states leaves about four orbitals per hundred atoms out of each band. The formation energy is from the elements' crystals, with no correction. The quench is many orders of magnitude faster than any real melt's, and the glass has no hydrogen or pores, so a deposited film may be denser or lighter. This composition may crystallise or unmix when it is really melted. In tests r²SCAN-D3 lowered the potential's resting cells by 20 to 75 meV/atom, so the potential's structures are approximate.", "check_against_measurements": "None of these values has been checked against measurements.", "atoms_in_the_cell": {"Ga": 10, "Ge": 5, "Te": 66}, "shows_crystalline_order": false, "formation_energy_ev_per_atom": -0.035, "r2scan_gap_ev": 0.237, "r2scan_gap_without_tail_states_ev": 1.015, "hse06_gap_ev": 0.337, "hse06_gap_without_tail_states_ev": 1.363, "relaxation": {"converged": true, "steps": 18, "energy_change_ev": -3.256, "largest_force_left_ev_per_angstrom": 0.055}, "structure_from_the_learned_potential": {"cubic_cell_side_angstrom": 14.221, "positions_angstrom": {"Ga": [[11.307, 0.049, 9.94], [1.7, 10.236, 10.379], [1.056, 2.521, 6.21], [8.487, 6.343, 1.66], [7.029, 11.561, 3.244], [2.132, 5.98, 7.388], [3.758, 13.491, 10.182], [3.333, 13.674, 6.321], [11.428, 2.072, 6.407], [11.157, 9.009, 1.986]], "Ge": [[4.816, 14.107, 13.677], [12.874, 2.553, 2.984], [11.529, 3.832, 9.684], [2.656, 9.713, 5.783], [3.232, 11.924, 2.261]], "Te": [[6.028, 11.835, 13.265], [8.278, 12.388, 0.958], [14.113, 6.246, 1.596], [1.995, 12.063, 4.633], [5.134, 2.93, 11.035], [14.064, 7.264, 7.526], [5.959, 3.496, 2.861], [6.953, 13.823, 4.566], [5.722, 0.8, 9.337], [1.844, 13.539, 8.432], [11.636, 7.982, 10.078], [7.906, 9.617, 10.75], [12.624, 8.005, 0.068], [2.659, 0.264, 12.313], [4.493, 5.72, 14.048], [2.998, 5.375, 11.374], [8.987, 3.233, 9.858], [13.085, 1.868, 10.415], [1.495, 11.303, 0.365], [5.914, 6.28, 2.484], [5.771, 12.75, 6.809], [10.274, 9.196, 12.21], [11.668, 11.525, 2.471], [8.783, 10.511, 6.963], [11.143, 1.437, 13.905], [8.336, 9.587, 4.377], [3.181, 5.815, 4.972], [7.966, 0.881, 1.57], [4.013, 7.428, 8.791], [11.804, 4.537, 7.187], [11.513, 7.719, 4.263], [1.2, 3.821, 12.877], [1.684, 3.667, 8.474], [5.015, 10.064, 2.48], [0.086, 4.186, 4.42], [3.397, 1.824, 5.299], [12.529, 10.967, 5.008], [12.389, 5.654, 11.349], [13.453, 14.168, 14.132], [12.552, 3.9, 0.754], [10.047, 5.516, 3.624], [13.562, 0.569, 6.393], [1.891, 8.006, 3.927], [5.833, 5.277, 8.54], [7.223, 3.279, 5.328], [13.989, 11.704, 11.435], [0.862, 9.839, 7.803], [10.574, 12.529, 6.312], [6.145, 7.791, 12.642], [12.395, 11.993, 9.211], [5.002, 9.246, 6.812], [6.584, 1.761, 13.288], [8.983, 4.692, 13.919], [4.211, 10.959, 10.651], [9.563, 0.981, 8.049], [9.713, 13.596, 11.899], [2.782, 8.891, 14.076], [7.126, 5.909, 6.182], [10.559, 1.832, 3.959], [8.225, 12.249, 9.867], [7.894, 5.805, 11.662], [1.365, 8.003, 11.846], [0.014, 0.361, 2.522], [2.917, 3.506, 0.804], [4.084, 0.138, 1.945], [8.687, 8.873, 1.046]]}}, "structure_relaxed_by_dft": {"cubic_cell_side_angstrom": 14.221, "positions_angstrom": {"Ga": [[11.355, 14.126, 10.178], [1.915, 10.347, 10.561], [1.138, 2.533, 6.121], [8.324, 6.46, 1.463], [7.17, 11.645, 3.293], [2.3, 5.918, 7.377], [3.834, 13.614, 9.875], [3.432, 13.758, 6.251], [11.425, 2.119, 6.489], [11.03, 9.362, 1.615]], "Ge": [[4.714, 14.054, 13.523], [12.408, 2.523, 3.22], [11.838, 3.797, 9.665], [2.687, 9.756, 5.742], [3.278, 11.725, 2.193]], "Te": [[5.812, 11.726, 13.047], [8.074, 12.334, 0.904], [13.431, 6.581, 1.891], [2.07, 12.096, 4.571], [5.556, 3.011, 10.841], [0.17, 7.394, 7.691], [6.135, 3.654, 2.849], [7.085, 13.898, 4.618], [5.66, 0.942, 8.823], [1.817, 13.402, 8.247], [12.128, 8.016, 10.047], [8.126, 9.601, 10.616], [12.798, 8.372, 14.108], [2.702, 0.294, 12.009], [4.483, 5.507, 13.597], [3.353, 4.794, 11.092], [9.238, 3.238, 9.788], [13.225, 1.72, 10.447], [1.369, 10.745, 0.662], [5.822, 6.335, 2.274], [5.809, 12.784, 6.81], [10.49, 9.192, 11.985], [11.71, 11.763, 2.366], [8.84, 9.707, 6.862], [11.149, 0.938, 0.291], [8.451, 9.409, 4.096], [3.194, 5.998, 4.895], [8.13, 0.843, 1.391], [4.149, 7.322, 8.788], [12.006, 4.573, 7.118], [11.483, 7.775, 3.753], [1.041, 3.096, 13.983], [1.681, 3.626, 8.401], [5.122, 10.059, 2.912], [14.025, 4.313, 4.466], [3.344, 1.762, 4.912], [12.497, 11.037, 4.882], [12.701, 5.602, 11.295], [14.155, 0.547, 0.203], [11.673, 3.576, 0.947], [9.765, 5.6, 3.534], [13.564, 0.598, 6.192], [1.628, 8.139, 3.996], [6.467, 5.718, 8.547], [5.778, 3.846, 5.608], [0.021, 11.933, 11.555], [1.058, 10.089, 7.883], [10.491, 11.891, 6.552], [5.929, 7.638, 12.55], [12.343, 11.729, 9.555], [5.025, 9.067, 6.667], [6.355, 1.904, 13.421], [8.895, 4.719, 13.783], [4.48, 11.097, 10.483], [9.752, 1.004, 8.242], [9.408, 13.675, 11.87], [2.81, 8.422, 14.126], [7.651, 5.987, 6.067], [10.14, 1.859, 4.276], [8.222, 12.263, 9.809], [8.11, 6.174, 11.608], [1.592, 7.961, 11.669], [14.011, 0.457, 3.148], [1.826, 3.962, 2.192], [3.906, 0.002, 1.748], [8.588, 8.985, 0.772]]}}, "run_times": ["a learned potential's quench at 0.5 K/ps in LAMMPS, 4 melts to a run, 4 runs (400 atoms): 5,842 to 6,575 s each on 4 vCPUs (AMD EPYC).", "a learned potential's quench of 6 small cells in LAMMPS (82 atoms): 276 s on 4 vCPUs (AMD EPYC).", "r²SCAN-D3 relaxation, 6 runs (80 to 83 atoms): 205 to 548 s each on 16 vCPUs (AMD EPYC, Intel Xeon).", "r²SCAN-D3 single point, 6 runs (80 to 83 atoms): 10 to 19 s each on 16 vCPUs (AMD EPYC, Intel Xeon).", "HSE06 single point, 6 runs (80 to 83 atoms): 30 to 163 s each on 16 vCPUs (AMD EPYC, Intel Xeon)."]}